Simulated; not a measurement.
{"material": "P6₃/mmc Hf(10-10) on P-1 HfZrO₄(001) [baddeleyite (001)]", "family": "metals on semiconductors and insulators", "design": {"substrate": "HfZrO4", "film": "Hf", "fit": 1}, "method": "One abrupt interface between two stoichiometric slabs in vacuum, at 0 K, with the film strained to the substrate. Indices are on the axes of each space group's standard setting. Each crystal was relaxed beforehand in r²SCAN+rVV10 in VASP. The learned potential PET-MAD ranked its faces and endings, and with D3 chose the arrangement, and but for magnetic metals and some other magnets set the film's thinning and inner displacements and each slab's far face, which DFT holds as they are. r²SCAN+rVV10 in our DFT code (PAW, 480 eV, dipole correction) relaxed up to 6 Å on each side of the interface, and the same atoms of each slab alone, for up to three pairs of endings. The values are those of the pair with the highest work of separation less the cost of its two cuts, which is the potential's less what the bare slabs gain in DFT. Band edges are those of the unstrained bulk crystals in HSE06, plus any spin–orbit shift from r²SCAN in VASP, lined up by the atoms' potentials in each slab's middle, and followed to the interface along any field there.", "check_against_measurements": {"summary": "The barriers were compared with published measurements on 249 pairs, whatever face was measured and with a pair's two barriers related by its measured gap, and were 0.45 eV off for electrons and 0.53 for holes (root mean square), with the largest misses on wide gaps. Their differences between two substrates under one metal beat predicting none, though for electrons only narrowly without the gaps of over 5 eV, but those between two metals on one substrate didn't: they were 0.44 eV off against 0.38, though 70% of those measured at 0.2 eV or more had the right sign. The works were compared with those of 62 pairs, mostly from liquid drops on ceramics or glass and then raised by 28% (the median by which the solid metals' calculated surface energies exceed their liquids' measured surface tensions), and were 0.76 J/m² too high on average, most of all on nitrides, SiC and diamond, and their differences were worse than predicting none (1.04 against 0.54 J/m²). The dipole is unchecked. Where two metals' barriers were calculated to differ by 0.65 eV or more, the measured difference was typically a third of that, so a ranking of metals is the calculation's, and may not hold in real contacts. The 25 electron barriers that were calculated at 0.6 eV or less, with 1.5 eV or more for holes, were 0.5 eV too low on average. About a fifth of the library was added after this comparison: most of its magnets, ordered alloys and semimetals, every crystal of over 24 atoms, and those with Pr, Nd or a noble gas. Eleven electron barriers with those metals, seven of them Cr's, were then 0.77 eV off, or 0.43 without Cr on BN, which was 2.2 eV too low. Three more were stopped unfinished.", "properties": {"electron barrier": {"bar": "missed, with an error in a change of substrate of 0.63 eV, against a bar of 0.40 and 1.31 for predicting no change", "least_change_taken_as_resolved": "0.65 eV"}, "hole barrier": {"bar": "missed, with an error in a change of substrate of 0.80 eV, against a bar of 0.40 and 1.71 for predicting no change", "least_change_taken_as_resolved": "0.8 eV"}}, "failed": {"a barrier's change between two metals on one substrate": "an error of 0.44 eV, against a bar of 0.40 and 0.38 for predicting no change", "work of separation": "an error in a change of 1.04 J/m², against a bar of 0.45 and 0.54 for predicting no change"}}, "known_limit": "Against measurements of liquid metals on crystals with a gap, this method's works of separation did worse than predicting no change. They are those of ideal, clean faces, and can be many times the measured ones, above all on diamond, SiC and nitrides.", "warnings": ["HfZrO₄ is a small ordered cell, which stands for a crystal whose mixed atoms are usually disordered. Its gap and band edges may differ from a random one's by a few tenths of an eV.", "Nothing tests how far the two crystals would react in time, or whether this interface could be grown. Other faces, endings or oxygen contents can give very different values."], "caution": "Some of these results are doubtful; see the notes after them.", "substrate": {"formula": "HfZrO4", "space_group": "P-1", "lattice_lengths_A": [5.118, 5.194, 5.295], "face": "(001)", "cells_in_the_ending": 1, "outer_planes_before_relaxing": "O, HfO at 0.8 Å, ZrO at 1.5 Å, O₂ at 2.5 Å (the cut goes through a plane of O₂, and leaves it partly filled, with O)", "on_the_relaxed_bare_face": "each element's outermost atom lies at a depth of 0.0 Å for O, 0.9 Å for Hf and 1.1 Å for Zr", "hse06_gap_eV": 5.37, "r2scan_rvv10_gap_without_spin_orbit_coupling_eV": 4.29, "spin_orbit_coupling_included": true, "bare_ionisation_energy_eV": 8.36, "bare_electron_affinity_eV": 2.99}, "film": {"formula": "Hf", "space_group": "P6_3/mmc", "lattice_lengths_A": [3.183, 3.183, 5.022], "face": "(10-10)", "cells_in_the_ending": 1, "outer_planes_before_relaxing": "Hf, Hf at 0.9 Å, Hf at 2.8 Å", "note": "The lattice lengths are the unstrained crystal's, and the bare levels the strained film's.", "bare_work_function_eV": 3.99}, "fit": "5 cells of Hf(10-10) on 3 of HfZrO₄(001), with [0001] along [100], in 79.7 Å² and 194 atoms; the film is strained by +1.9% and −2.1% in the plane and +0.5% along its normal", "values": {"electron_barrier_eV": 0.73, "hole_barrier_eV": 4.64, "work_of_separation_J_per_m2": 2.66, "shortest_distance_across_A": 2.05, "interface_dipole_eV": 0.27}, "standard_errors": {"work_of_separation_J_per_m2": 0.03, "electron_barrier_eV": 0.08, "hole_barrier_eV": 0.08, "interface_dipole_eV": 0.05}, "definitions": {"electron_barrier_eV": "The substrate's conduction edge less the Fermi level.", "hole_barrier_eV": "The Fermi level less the substrate's valence edge.", "work_of_separation_J_per_m2": "The energy to part the interface into two relaxed slabs, with the film still strained.", "shortest_distance_across_A": "The shortest distance between an atom of the substrate and one of the film.", "interface_dipole_eV": "How far joining raises the film's levels against the substrate's, from where a common vacuum level puts them.", "standard_errors": "Rough allowances for tied endings, a field in a slab, charge in r²SCAN's bands or a semimetal's gap on the k-mesh. They aren't statistical, and leave out the method's own error."}, "search": ["the learned potential PET-MAD, with D3's dispersion, relaxed 32 placings of 2 pairs of endings, and has a work of separation of 2.68 J/m² for this one", "HfZrO₄ ends, before relaxing and in one cell of its face, in O, HfO at 0.8 Å, ZrO at 1.5 Å, O₂ at 2.5 Å (the cut goes through a plane of O₂, and leaves it partly filled, with O)", "Hf ends, before relaxing and in one cell of its face, in Hf, Hf at 0.9 Å, Hf at 2.8 Å", "HfZrO₄'s indices are on its ordered cell's axes, and its (001) is the (001) face of its parent baddeleyite"], "other_endings": ["in the same DFT with HfZrO₄ ending in O, ZrO at 0.8 Å, HfO at 1.6 Å, O₂ at 2.5 Å (the cut goes through a plane of O₂, and leaves it partly filled, with O), which ranks 0.01 J/m² behind: electron barrier 0.90 eV, hole barrier 4.47 eV, dipole +0.17 eV and work of separation 2.60 J/m², with a bare ionisation energy of 8.30 eV for HfZrO₄ and Hf–O nearest across (its joined cell's furthest atom, of O, moved 0.46 Å)", "another pair of endings ties with the first, in this ranking or in the potential's alone, so its values could have come first"], "bonding": "shortest distance across 2.05 Å (Hf–O, the film's atom first); contacts within 1.17 times their covalent radii and 0.7 Å of both atoms' shortest: Hf–O 16.3 per nm² at 2.05–2.39 Å, Hf–Zr 1.3 per nm² at 2.89 Å, Hf–Hf 1.3 per nm² at 3.48 Å", "structure": {"cell_A": [[5.118, 0.0, 0.0], [0.037, 15.581, 0.0], [0.0, 0.0, 48.0]], "symbols": "O O Hf Zr O O O O Zr Hf O O O O Hf Zr O O O O Zr Hf O O O O Hf Zr O O O O Zr Hf O O O O Hf Zr O O O O Zr Hf O O O O Hf Zr O O O O Zr Hf O O O O Hf Zr O O O O Zr Hf O O O O Hf Zr O O O O Zr Hf O O O O Hf Zr O O O O Zr Hf O O O O Hf Zr O O O O Zr Hf O O O O Hf Zr O O O O Zr Hf O O O O Hf Zr O O O O Zr Hf O O O O Hf Zr O O O O Zr Hf O O Hf Hf Hf Hf Hf Hf Hf Hf Hf Hf Hf Hf Hf Hf Hf Hf Hf Hf Hf Hf Hf Hf Hf Hf Hf Hf Hf Hf Hf Hf Hf Hf Hf Hf Hf Hf Hf Hf Hf Hf Hf Hf Hf Hf Hf Hf Hf Hf Hf Hf", "substrate_atoms": 144, "positions_from_the_learned_potential_A": [[3.24, 4.13, 7.19], [0.47, 1.61, 7.51], [2.01, 2.87, 8.11], [4.38, 0.22, 8.32], [0.77, 4.18, 8.85], [2.8, 1.34, 9.25], [3.16, 3.84, 9.77], [5.11, 0.97, 10.29], [1.68, 5.0, 10.68], [3.93, 2.41, 11.07], [0.48, 3.55, 11.43], [2.36, 1.33, 12.02], [2.82, 3.97, 12.33], [4.67, 1.77, 13.0], [1.28, 2.84, 13.28], [3.49, 0.25, 13.71], [0.11, 4.36, 13.98], [1.91, 1.38, 14.7], [2.42, 3.87, 14.91], [4.22, 0.89, 15.62], [0.84, 5.0, 15.9], [3.05, 2.41, 16.33], [4.78, 3.48, 16.6], [1.48, 1.3, 17.31], [1.98, 3.94, 17.52], [3.81, 1.76, 18.23], [0.41, 2.83, 18.5], [2.62, 0.24, 18.93], [4.36, 4.34, 19.21], [1.04, 1.37, 19.92], [1.56, 3.86, 20.14], [3.35, 0.88, 20.85], [5.09, 4.99, 21.12], [2.19, 2.4, 21.55], [3.91, 3.47, 21.83], [0.63, 1.29, 22.54], [1.11, 3.95, 22.78], [2.96, 1.74, 23.43], [4.66, 2.81, 23.7], [1.78, 0.24, 24.12], [3.45, 4.3, 24.42], [0.25, 1.38, 25.1], [0.68, 3.88, 25.44], [2.6, 1.06, 26.02], [4.22, 5.05, 26.23], [1.37, 2.43, 26.76], [3.17, 3.52, 27.29], [5.06, 1.26, 27.66], [3.25, 9.33, 7.19], [0.48, 6.81, 7.51], [2.02, 8.06, 8.11], [4.39, 5.41, 8.32], [0.78, 9.37, 8.85], [2.82, 6.53, 9.25], [3.17, 9.04, 9.77], [5.12, 6.17, 10.29], [1.69, 10.2, 10.68], [3.94, 7.61, 11.07], [0.49, 8.74, 11.43], [2.37, 6.52, 12.02], [2.83, 9.17, 12.33], [4.68, 6.96, 13.0], [1.29, 8.03, 13.28], [3.5, 5.44, 13.71], [0.12, 9.55, 13.98], [1.92, 6.57, 14.7], [2.43, 9.06, 14.91], [4.23, 6.09, 15.62], [0.85, 10.19, 15.9], [3.06, 7.6, 16.33], [4.79, 8.67, 16.6], [1.5, 6.49, 17.31], [1.99, 9.14, 17.52], [3.82, 6.95, 18.23], [0.43, 8.02, 18.5], [2.64, 5.43, 18.93], [4.38, 9.54, 19.21], [1.06, 6.56, 19.92], [1.57, 9.05, 20.14], [3.37, 6.08, 20.85], [5.11, 10.18, 21.12], [2.2, 7.59, 21.55], [3.93, 8.66, 21.83], [0.62, 6.51, 22.56], [1.13, 9.15, 22.78], [2.94, 6.97, 23.5], [4.65, 8.05, 23.73], [1.75, 5.44, 24.13], [3.57, 9.65, 24.48], [0.14, 6.56, 25.13], [0.8, 9.03, 25.4], [2.42, 5.98, 26.07], [4.38, 10.11, 26.44], [1.3, 7.52, 26.76], [3.13, 8.46, 26.82], [4.79, 6.38, 27.87], [3.26, 14.52, 7.19], [0.49, 12.0, 7.51], [2.03, 13.25, 8.11], [4.4, 10.61, 8.32], [0.79, 14.56, 8.85], [2.83, 11.72, 9.25], [3.18, 14.23, 9.77], [5.14, 11.36, 10.29], [1.7, 15.39, 10.68], [3.96, 12.8, 11.07], [0.5, 13.93, 11.43], [2.38, 11.72, 12.02], [2.84, 14.36, 12.33], [4.69, 12.16, 13.0], [1.3, 13.23, 13.28], [3.51, 10.64, 13.71], [0.13, 14.74, 13.98], [1.93, 11.77, 14.7], [2.44, 14.26, 14.91], [4.24, 11.28, 15.62], [0.86, 15.39, 15.9], [3.07, 12.8, 16.33], [4.8, 13.87, 16.6], [1.51, 11.68, 17.31], [2.0, 14.33, 17.52], [3.83, 12.15, 18.23], [0.44, 13.22, 18.5], [2.65, 10.63, 18.93], [4.39, 14.73, 19.21], [1.07, 11.75, 19.92], [1.58, 14.25, 20.14], [3.38, 11.27, 20.85], [5.12, 15.38, 21.12], [2.21, 12.79, 21.55], [3.94, 13.86, 21.83], [0.65, 11.68, 22.58], [1.14, 14.32, 22.79], [2.97, 12.15, 23.57], [4.71, 13.21, 23.75], [1.79, 10.57, 24.13], [3.57, 14.77, 24.4], [0.37, 11.72, 25.27], [0.75, 14.28, 25.43], [2.75, 11.32, 26.8], [4.31, 15.46, 26.28], [1.41, 12.86, 26.84], [3.11, 13.98, 26.99], [0.22, 11.4, 28.09], [0.85, 9.74, 40.81], [3.41, 8.18, 39.91], [0.85, 8.19, 38.15], [3.4, 6.63, 37.17], [0.85, 9.75, 35.37], [3.41, 8.19, 34.4], [0.84, 8.21, 32.56], [3.45, 6.62, 31.66], [0.77, 9.71, 29.64], [3.52, 8.11, 28.81], [0.86, 12.86, 40.81], [3.42, 11.3, 39.91], [0.86, 11.3, 38.15], [3.41, 9.74, 37.17], [0.86, 12.86, 35.37], [3.42, 11.3, 34.4], [0.83, 11.29, 32.52], [3.37, 9.72, 31.53], [0.76, 12.91, 29.86], [3.34, 11.37, 28.95], [0.83, 0.39, 40.81], [3.43, 14.41, 39.91], [0.87, 14.42, 38.15], [3.42, 12.86, 37.17], [0.83, 0.4, 35.37], [3.42, 14.42, 34.4], [0.88, 14.44, 32.53], [3.39, 12.84, 31.69], [0.92, 0.47, 29.58], [3.24, 14.3, 29.04], [0.84, 3.51, 40.81], [3.4, 1.95, 39.91], [0.84, 1.96, 38.15], [3.39, 0.4, 37.17], [0.84, 3.51, 35.37], [3.39, 1.95, 34.4], [0.84, 1.94, 32.63], [3.45, 0.45, 31.55], [0.86, 3.53, 30.09], [3.53, 2.09, 28.92], [0.85, 6.63, 40.81], [3.4, 5.07, 39.91], [0.84, 5.07, 38.15], [3.39, 3.51, 37.17], [0.85, 6.63, 35.37], [3.4, 5.07, 34.4], [0.86, 5.09, 32.65], [3.38, 3.53, 31.73], [1.0, 6.63, 29.77], [3.41, 5.02, 29.05]], "relaxed_positions_A": [[3.24, 4.13, 7.19], [0.47, 1.61, 7.51], [2.01, 2.87, 8.11], [4.38, 0.22, 8.32], [0.77, 4.18, 8.85], [2.8, 1.34, 9.25], [3.16, 3.84, 9.77], [5.11, 0.97, 10.29], [1.68, 5.0, 10.68], [3.93, 2.41, 11.07], [0.48, 3.55, 11.43], [2.36, 1.33, 12.02], [2.82, 3.97, 12.33], [4.67, 1.77, 13.0], [1.28, 2.84, 13.28], [3.49, 0.25, 13.71], [0.11, 4.36, 13.98], [1.91, 1.38, 14.7], [2.42, 3.87, 14.91], [4.22, 0.89, 15.62], [0.84, 5.0, 15.9], [3.05, 2.41, 16.33], [4.78, 3.48, 16.6], [1.48, 1.3, 17.31], [1.98, 3.94, 17.52], [3.81, 1.76, 18.23], [0.41, 2.83, 18.5], [2.62, 0.24, 18.93], [4.36, 4.34, 19.21], [1.04, 1.37, 19.92], [1.56, 3.86, 20.14], [3.35, 0.88, 20.85], [5.09, 4.99, 21.12], [2.19, 2.4, 21.55], [3.91, 3.47, 21.83], [0.63, 1.28, 22.51], [1.11, 3.93, 22.75], [2.95, 1.74, 23.41], [4.66, 2.82, 23.72], [1.77, 0.25, 24.14], [3.48, 4.31, 24.41], [0.22, 1.39, 25.09], [0.7, 3.88, 25.41], [2.58, 1.06, 25.96], [4.26, 5.04, 26.29], [1.39, 2.45, 26.76], [3.15, 3.51, 27.23], [5.1, 1.26, 27.68], [3.25, 9.33, 7.19], [0.48, 6.81, 7.51], [2.02, 8.06, 8.11], [4.39, 5.41, 8.32], [0.78, 9.37, 8.85], [2.82, 6.53, 9.25], [3.17, 9.04, 9.77], [5.12, 6.17, 10.29], [1.69, 10.2, 10.68], [3.94, 7.61, 11.07], [0.49, 8.74, 11.43], [2.37, 6.52, 12.02], [2.83, 9.17, 12.33], [4.68, 6.96, 13.0], [1.29, 8.03, 13.28], [3.5, 5.44, 13.71], [0.12, 9.55, 13.98], [1.92, 6.57, 14.7], [2.43, 9.06, 14.91], [4.23, 6.09, 15.62], [0.85, 10.19, 15.9], [3.06, 7.6, 16.33], [4.79, 8.67, 16.6], [1.5, 6.49, 17.31], [1.99, 9.14, 17.52], [3.82, 6.95, 18.23], [0.43, 8.02, 18.5], [2.64, 5.43, 18.93], [4.38, 9.54, 19.21], [1.06, 6.56, 19.92], [1.57, 9.05, 20.14], [3.37, 6.08, 20.85], [5.11, 10.18, 21.12], [2.2, 7.59, 21.55], [3.93, 8.66, 21.83], [0.63, 6.49, 22.52], [1.13, 9.15, 22.75], [2.94, 6.98, 23.47], [4.65, 8.04, 23.75], [1.77, 5.42, 24.15], [3.56, 9.63, 24.44], [0.16, 6.57, 25.11], [0.81, 9.04, 25.37], [2.44, 5.97, 26.06], [4.41, 10.12, 26.45], [1.34, 7.54, 26.74], [3.15, 8.47, 26.81], [4.82, 6.43, 27.86], [3.26, 14.52, 7.19], [0.49, 12.0, 7.51], [2.03, 13.25, 8.11], [4.4, 10.61, 8.32], [0.79, 14.56, 8.85], [2.83, 11.72, 9.25], [3.18, 14.23, 9.77], [5.14, 11.36, 10.29], [1.7, 15.39, 10.68], [3.96, 12.8, 11.07], [0.5, 13.93, 11.43], [2.38, 11.72, 12.02], [2.84, 14.36, 12.33], [4.69, 12.16, 13.0], [1.3, 13.23, 13.28], [3.51, 10.64, 13.71], [0.13, 14.74, 13.98], [1.93, 11.77, 14.7], [2.44, 14.26, 14.91], [4.24, 11.28, 15.62], [0.86, 15.39, 15.9], [3.07, 12.8, 16.33], [4.8, 13.87, 16.6], [1.51, 11.68, 17.31], [2.0, 14.33, 17.52], [3.83, 12.15, 18.23], [0.44, 13.22, 18.5], [2.65, 10.63, 18.93], [4.39, 14.73, 19.21], [1.07, 11.75, 19.92], [1.58, 14.25, 20.14], [3.38, 11.27, 20.85], [5.12, 15.38, 21.12], [2.21, 12.79, 21.55], [3.94, 13.86, 21.83], [0.66, 11.66, 22.55], [1.14, 14.31, 22.76], [2.97, 12.15, 23.53], [4.7, 13.22, 23.77], [1.8, 10.57, 24.13], [3.54, 14.75, 24.38], [0.37, 11.74, 25.22], [0.71, 14.29, 25.43], [2.75, 11.33, 26.75], [4.28, 15.48, 26.32], [1.39, 12.85, 26.82], [3.06, 13.98, 26.96], [0.24, 11.41, 28.07], [0.85, 9.74, 40.77], [3.41, 8.18, 39.87], [0.85, 8.19, 38.11], [3.4, 6.63, 37.13], [0.85, 9.75, 35.33], [3.4, 8.19, 34.37], [0.82, 8.21, 32.51], [3.41, 6.62, 31.65], [0.72, 9.74, 29.59], [3.53, 8.13, 28.8], [0.86, 12.86, 40.77], [3.41, 11.3, 39.87], [0.85, 11.31, 38.11], [3.4, 9.75, 37.13], [0.86, 12.87, 35.33], [3.41, 11.31, 34.37], [0.81, 11.29, 32.52], [3.33, 9.74, 31.52], [0.73, 12.89, 29.81], [3.32, 11.4, 28.9], [0.83, 0.4, 40.77], [3.42, 14.42, 39.87], [0.86, 14.42, 38.11], [3.41, 12.86, 37.13], [0.83, 0.4, 35.33], [3.42, 14.42, 34.37], [0.88, 14.45, 32.5], [3.36, 12.85, 31.67], [0.93, 0.49, 29.55], [3.24, 14.28, 29.01], [0.83, 3.51, 40.77], [3.39, 1.95, 39.87], [0.83, 1.96, 38.11], [3.38, 0.4, 37.13], [0.83, 3.52, 35.33], [3.39, 1.96, 34.37], [0.86, 1.95, 32.58], [3.44, 0.45, 31.56], [0.96, 3.54, 30.04], [3.55, 2.12, 28.9], [0.84, 6.63, 40.77], [3.4, 5.07, 39.87], [0.84, 5.07, 38.11], [3.39, 3.52, 37.13], [0.84, 6.63, 35.33], [3.4, 5.07, 34.37], [0.85, 5.09, 32.62], [3.4, 3.53, 31.72], [0.96, 6.63, 29.71], [3.4, 5.04, 29.04]], "largest_force_eV_per_A": 0.077}, "notes_on_the_results": {"warnings": ["HfZrO₄'s bare levels, and so the dipole, are those of its partly filled plane, and may be far from a real surface's. So may the line-up, where the crystals hardly bond."]}, "run_times": ["structure search with the learned potential PET-MAD and D3 (194 atoms): 439 s on 16 vCPUs (AMD EPYC).", "r²SCAN+rVV10 potentials and edges of a bulk crystal in our DFT code (12 atoms): 6 s on 16 vCPUs (AMD EPYC).", "HSE06 band edges of a bulk crystal in our DFT code (12 atoms): 9 s on 16 vCPUs (AMD EPYC).", "r²SCAN+rVV10 relaxation of a slab in our DFT code, 5 runs (50 to 194 atoms): 152 to 3,725 s each on 16 vCPUs (AMD EPYC, Intel Xeon).", "r²SCAN+rVV10 single point of a slab in our DFT code, 5 runs (50 to 194 atoms): 93 to 745 s each on 16 vCPUs (AMD EPYC, Intel Xeon)."]}